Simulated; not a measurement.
{"material": "Pca2₁ HfO₂(100) on P6₃mc CdS(11-20)", "family": "junctions of semiconductors and insulators", "design": {"substrate": "CdS", "film": "HfO2 Pca2_1", "fit": 1}, "method": "One abrupt interface between two stoichiometric slabs in vacuum, at 0 K, with the film strained to the substrate. Indices are on the axes of each space group's standard setting. Each crystal was relaxed beforehand in r²SCAN+rVV10 in VASP. The learned potential PET-MAD ranked its faces and endings, and with D3 chose the arrangement, and but for magnetic metals and some other magnets set the film's thinning and inner displacements and each slab's far face, which DFT holds as they are. r²SCAN+rVV10 in our DFT code (PAW, 480 eV, dipole correction) relaxed up to 6 Å on each side of the interface, and the same atoms of each slab alone, for up to three pairs of endings. The values are those of the pair with the highest work of separation less the cost of its two cuts, which is the potential's less what the bare slabs gain in DFT. Band edges are those of the unstrained bulk crystals in HSE06, plus any spin–orbit shift from r²SCAN in VASP, lined up by the atoms' potentials in each slab's middle, and followed to the interface along any field there.", "check_against_measurements": {"summary": "The valence offsets were compared with published measurements on 103 pairs, whatever face was measured, and the conduction offsets on 40, many of them derived from measured gaps. They were 0.91 and 0.93 eV off (root mean square). Half of the valence offsets were within 0.38 eV, but 19 missed by over 1 eV, and the worst by 3.9 eV. Sorted afterwards, those with a face that is said to be made neutral by a partly filled plane, or with a warning of a field, did no better than predicting no change, and those with a gap of over 6 eV were about 1.2 eV off. The work and the dipole are unchecked. About a fifth of the library was added after this comparison: most of its magnets, ordered alloys and semimetals, every crystal of over 24 atoms, and those with Pr, Nd or a noble gas.", "properties": {"valence offset": {"bar": "missed, with a mean error in a change of 0.92 eV, against a bar of 0.35 and 1.76 for predicting no change", "least_change_taken_as_resolved": "0.95 eV"}, "conduction offset": {"bar": "missed, with a mean error in a change of 0.70 eV, against a bar of 0.35 and 1.42 for predicting no change", "least_change_taken_as_resolved": "0.95 eV"}}}, "warnings": ["Nothing tests how far the two crystals would react in time, or whether this interface could be grown. Other faces, endings or oxygen contents can give very different values."], "caution": "Some of these results are doubtful; see the notes after them.", "substrate": {"formula": "CdS", "space_group": "P6_3mc", "lattice_lengths_A": [4.149, 4.149, 6.761], "face": "(11-20)", "cells_in_the_ending": 1, "outer_planes_before_relaxing": "Cd₂S₂, Cd₂S₂ at 2.1 Å", "on_the_relaxed_bare_face": "each element's outermost atom lies at a depth of 0.0 Å for S and 0.6 Å for Cd", "hse06_gap_eV": 2.19, "r2scan_rvv10_gap_without_spin_orbit_coupling_eV": 1.59, "spin_orbit_coupling_included": true, "bare_ionisation_energy_eV": 6.67, "bare_electron_affinity_eV": 4.48}, "film": {"formula": "HfO2", "space_group": "Pca2_1", "lattice_lengths_A": [5.223, 5.015, 5.037], "face": "(100)", "cells_in_the_ending": 1, "outer_planes_before_relaxing": "O, O at 0.5 Å, Hf at 1.1 Å, Hf at 1.4 Å (the cut goes through a plane of O₂, and leaves it partly filled, with O)", "on_the_relaxed_bare_face": "each element's outermost atom lies at a depth of 0.0 Å for O and 0.8 Å for Hf", "note": "The lattice lengths are the unstrained crystal's, and the bare levels the strained film's.", "hse06_gap_eV": 6.04, "r2scan_rvv10_gap_without_spin_orbit_coupling_eV": 4.95, "spin_orbit_coupling_included": true, "bare_ionisation_energy_eV": 7.91, "bare_electron_affinity_eV": 1.87}, "fit": "2 cells of HfO₂(100) on 1 of CdS(11-20), with [01-1] along [0001], in 48.6 Å² and 120 atoms; the film is strained by +1.1% and −4.9% in the plane and +1.7% along its normal", "values": {"valence_offset_eV": -1.76, "conduction_offset_eV": 2.09, "work_of_separation_J_per_m2": 0.51, "shortest_distance_across_A": 2.27, "interface_dipole_eV": -0.52, "alignment": "straddling (type I), with the lower conduction edge in CdS and the higher valence edge in CdS"}, "standard_errors": {}, "definitions": {"valence_offset_eV": "The film's valence edge less the substrate's.", "conduction_offset_eV": "The film's conduction edge less the substrate's.", "work_of_separation_J_per_m2": "The energy to part the interface into two relaxed slabs, with the film still strained.", "shortest_distance_across_A": "The shortest distance between an atom of the substrate and one of the film.", "interface_dipole_eV": "How far joining raises the film's levels against the substrate's, from where a common vacuum level puts them."}, "search": ["the learned potential PET-MAD, with D3's dispersion, relaxed 32 placings, and has a work of separation of 0.54 J/m² for this one", "CdS ends, before relaxing and in one cell of its face, in Cd₂S₂, Cd₂S₂ at 2.1 Å", "HfO₂ ends, before relaxing and in one cell of its face, in O, O at 0.5 Å, Hf at 1.1 Å, Hf at 1.4 Å (the cut goes through a plane of O₂, and leaves it partly filled, with O)"], "other_endings": [], "bonding": "shortest distance across 2.27 Å (O–Cd, the film's atom first); contacts within 1.17 times their covalent radii and 0.7 Å of both atoms' shortest: O–Cd 4.1 per nm² at 2.27–2.29 Å, Hf–S 4.1 per nm² at 2.70–2.72 Å", "structure": {"cell_A": [[6.761, 0.0, 0.0], [0.0, 7.187, 0.0], [0.0, 0.0, 50.4]], "symbols": "Cd Cd S S Cd Cd S S Cd Cd S S Cd Cd S S Cd Cd S S Cd Cd S S Cd Cd S S Cd Cd S S Cd Cd S S O O Hf Hf O O O O Hf Hf O O O O Hf Hf O O O O Hf Hf O O O O Hf Hf O O O O Hf Hf O O O O Hf Hf O O O O Hf Hf O O O O Hf Hf O O O O Hf Hf O O O O Hf Hf O O O O Hf Hf O O O O Hf Hf O O O O Hf Hf O O", "substrate_atoms": 36, "positions_from_the_learned_potential_A": [[6.43, 4.38, 7.36], [3.05, 2.8, 7.36], [4.12, 4.92, 6.75], [0.74, 2.27, 6.74], [6.75, 1.17, 8.87], [3.37, 6.02, 8.87], [4.19, 1.24, 8.97], [0.81, 5.95, 8.97], [6.74, 4.77, 11.06], [3.36, 2.42, 11.06], [4.19, 4.81, 10.99], [0.81, 2.37, 10.99], [0.0, 1.2, 13.08], [3.38, 5.99, 13.08], [4.22, 1.2, 13.08], [0.84, 5.99, 13.08], [0.0, 4.79, 15.16], [3.38, 2.4, 15.16], [4.22, 4.79, 15.16], [0.84, 2.4, 15.16], [0.0, 1.2, 17.23], [3.38, 5.99, 17.23], [4.22, 1.2, 17.23], [0.84, 5.99, 17.23], [0.02, 4.73, 19.28], [3.4, 2.45, 19.29], [4.24, 4.84, 19.31], [0.85, 2.34, 19.31], [6.75, 1.0, 21.31], [3.41, 6.17, 21.33], [4.24, 1.35, 21.41], [0.89, 5.85, 21.38], [6.76, 4.45, 23.29], [3.32, 2.77, 23.3], [4.33, 5.08, 23.39], [0.9, 2.1, 23.34], [5.36, 5.39, 43.66], [5.42, 1.97, 43.53], [3.65, 1.88, 42.64], [0.34, 1.85, 42.51], [4.02, 0.12, 41.82], [3.71, 3.59, 41.55], [2.05, 1.76, 41.01], [5.73, 1.97, 40.7], [5.37, 7.18, 40.1], [5.29, 3.72, 39.77], [3.77, 0.68, 39.15], [0.1, 0.19, 38.73], [5.17, 5.59, 38.45], [5.48, 2.54, 37.96], [3.58, 1.91, 37.41], [0.3, 1.76, 37.05], [4.25, 0.19, 36.56], [3.77, 3.49, 36.02], [2.08, 1.7, 35.82], [5.94, 1.99, 35.27], [5.37, 7.15, 34.78], [5.27, 3.71, 34.42], [3.79, 0.74, 33.87], [0.08, 0.19, 33.34], [5.16, 5.58, 33.19], [5.48, 2.54, 32.66], [3.58, 1.91, 32.1], [0.3, 1.76, 31.74], [4.25, 0.19, 31.25], [3.77, 3.51, 30.78], [2.07, 1.7, 30.36], [5.91, 1.99, 29.94], [5.38, 0.03, 29.52], [5.3, 3.67, 29.0], [3.8, 0.49, 28.42], [0.1, 6.95, 28.24], [5.07, 5.23, 27.33], [5.59, 2.24, 27.14], [3.68, 1.76, 26.69], [0.37, 1.9, 25.97], [3.73, 0.17, 25.52], [3.32, 3.35, 25.51], [1.98, 1.8, 43.66], [2.04, 5.57, 43.53], [0.27, 5.47, 42.64], [3.72, 5.45, 42.51], [0.64, 3.72, 41.82], [0.33, 7.19, 41.55], [5.43, 5.35, 41.01], [2.35, 5.57, 40.7], [1.99, 3.59, 40.1], [1.91, 0.12, 39.77], [0.39, 4.28, 39.15], [3.48, 3.79, 38.73], [1.79, 1.99, 38.45], [2.1, 6.13, 37.96], [0.2, 5.51, 37.41], [3.69, 5.35, 37.05], [0.87, 3.78, 36.56], [0.39, 7.09, 36.02], [5.46, 5.29, 35.82], [2.56, 5.58, 35.27], [1.99, 3.56, 34.78], [1.89, 0.12, 34.42], [0.4, 4.33, 33.87], [3.47, 3.78, 33.34], [1.78, 1.99, 33.19], [2.1, 6.13, 32.66], [0.2, 5.51, 32.1], [3.69, 5.35, 31.74], [0.87, 3.78, 31.25], [0.4, 7.11, 30.79], [5.45, 5.29, 30.36], [2.53, 5.57, 29.95], [2.0, 3.62, 29.47], [1.9, 0.07, 29.04], [0.42, 4.11, 28.38], [3.51, 3.33, 28.21], [1.71, 1.62, 27.39], [2.18, 5.81, 27.21], [0.24, 5.57, 26.67], [3.65, 5.4, 25.99], [0.32, 3.98, 25.48], [0.09, 7.17, 25.5]], "relaxed_positions_A": [[6.43, 4.38, 7.36], [3.05, 2.8, 7.36], [4.12, 4.92, 6.75], [0.74, 2.27, 6.74], [6.75, 1.17, 8.87], [3.37, 6.02, 8.87], [4.19, 1.24, 8.97], [0.81, 5.95, 8.97], [6.74, 4.77, 11.06], [3.36, 2.42, 11.06], [4.19, 4.81, 10.99], [0.81, 2.37, 10.99], [0.0, 1.2, 13.08], [3.38, 5.99, 13.08], [4.22, 1.2, 13.08], [0.84, 5.99, 13.08], [0.0, 4.79, 15.16], [3.38, 2.4, 15.16], [4.22, 4.79, 15.16], [0.84, 2.4, 15.16], [0.0, 1.2, 17.23], [3.38, 5.99, 17.23], [4.22, 1.2, 17.23], [0.84, 5.99, 17.23], [0.01, 4.72, 19.27], [3.39, 2.46, 19.28], [4.24, 4.85, 19.32], [0.85, 2.34, 19.31], [6.74, 1.0, 21.3], [3.4, 6.18, 21.33], [4.24, 1.36, 21.4], [0.89, 5.84, 21.37], [6.76, 4.45, 23.29], [3.31, 2.79, 23.29], [4.32, 5.1, 23.4], [0.9, 2.1, 23.34], [5.36, 5.38, 43.66], [5.42, 1.96, 43.53], [3.65, 1.86, 42.64], [0.34, 1.84, 42.51], [4.02, 0.11, 41.82], [3.71, 3.58, 41.56], [2.05, 1.75, 41.02], [5.73, 1.96, 40.71], [5.37, 7.17, 40.1], [5.29, 3.71, 39.77], [3.77, 0.67, 39.15], [0.1, 0.18, 38.73], [5.17, 5.58, 38.45], [5.48, 2.53, 37.97], [3.58, 1.9, 37.41], [0.3, 1.75, 37.06], [4.25, 0.18, 36.56], [3.77, 3.48, 36.02], [2.08, 1.68, 35.82], [5.94, 1.98, 35.28], [5.37, 7.14, 34.78], [5.27, 3.7, 34.42], [3.79, 0.73, 33.87], [0.08, 0.18, 33.34], [5.16, 5.57, 33.19], [5.48, 2.53, 32.66], [3.58, 1.9, 32.1], [0.3, 1.75, 31.75], [4.25, 0.18, 31.25], [3.78, 3.5, 30.79], [2.07, 1.69, 30.38], [5.92, 1.97, 29.94], [5.38, 0.01, 29.52], [5.31, 3.65, 29.01], [3.81, 0.51, 28.44], [0.11, 6.97, 28.26], [5.06, 5.26, 27.35], [5.6, 2.24, 27.14], [3.68, 1.75, 26.7], [0.38, 1.93, 25.98], [3.73, 0.14, 25.55], [3.3, 3.32, 25.51], [1.98, 1.79, 43.66], [2.04, 5.55, 43.53], [0.27, 5.46, 42.64], [3.72, 5.43, 42.51], [0.64, 3.7, 41.82], [0.33, 7.17, 41.56], [5.43, 5.34, 41.02], [2.35, 5.56, 40.71], [1.99, 3.58, 40.1], [1.91, 0.11, 39.77], [0.39, 4.27, 39.15], [3.48, 3.78, 38.73], [1.79, 1.98, 38.45], [2.1, 6.12, 37.97], [0.2, 5.5, 37.41], [3.69, 5.34, 37.06], [0.87, 3.77, 36.56], [0.39, 7.07, 36.02], [5.46, 5.28, 35.82], [2.56, 5.57, 35.28], [1.99, 3.54, 34.78], [1.89, 0.11, 34.42], [0.4, 4.32, 33.87], [3.47, 3.77, 33.34], [1.78, 1.97, 33.19], [2.1, 6.12, 32.66], [0.2, 5.5, 32.1], [3.69, 5.34, 31.75], [0.87, 3.77, 31.25], [0.41, 7.1, 30.8], [5.45, 5.28, 30.37], [2.53, 5.55, 29.95], [2.01, 3.6, 29.46], [1.91, 0.06, 29.05], [0.42, 4.13, 28.39], [3.52, 3.34, 28.2], [1.72, 1.64, 27.41], [2.17, 5.8, 27.23], [0.23, 5.6, 26.67], [3.64, 5.38, 26.01], [0.33, 4.01, 25.48], [0.1, 7.2, 25.52]], "largest_force_eV_per_A": 0.038}, "notes_on_the_results": {"warnings": ["HfO₂'s bare levels, and so the dipole, are those of its partly filled plane, and may be far from a real surface's. So may the line-up, where the crystals hardly bond.", "Alone, the slab of HfO₂ has rearranged, moving an atom of O by 1.4 Å. Its bare levels are that slab's, and the work is measured against it."]}, "run_times": ["structure search with the learned potential PET-MAD and D3 (120 atoms): 289 s on 16 vCPUs (AMD EPYC).", "r²SCAN+rVV10 potentials and edges of a bulk crystal in our DFT code, 2 runs (4 to 12 atoms): 5 to 10 s each on 16 vCPUs (Intel Xeon).", "HSE06 band edges of a bulk crystal in our DFT code, 2 runs (4 to 12 atoms): 11 to 23 s each on 16 vCPUs (AMD EPYC, Intel Xeon).", "r²SCAN+rVV10 relaxation of a slab in our DFT code, 3 runs (36 to 120 atoms): 19 to 260 s each on 16 vCPUs (AMD EPYC).", "r²SCAN+rVV10 single point of a slab in our DFT code, 3 runs (36 to 120 atoms): 22 to 152 s each on 16 vCPUs (AMD EPYC)."]}